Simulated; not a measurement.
{"property": "local vibrational modes of a defect", "host": "α-quartz SiO₂", "formula": "SiO2", "defect": "As on a site of Si paired with an interstitial O", "symbol": "As_Si–O_i", "charge": "-1", "space_group_of_the_host": "P3_221", "series": ["Local modes of an interstitial O paired with another defect, in α-quartz SiO₂", "Local modes of As_Si–O_i in α-quartz SiO₂, by charge", "Local modes of As_Si–O_i(-1) across hosts"], "method": "Every value is calculated by DFT, and not measured, in the plane-wave PAW program VASP 6.6.1, and is in the meta-GGA r²SCAN unless it's under another method's name. The cell has 144 sites, on the lattice of r²SCAN in our DFT code, with one mean-value k-point, a cutoff of 500 eV and the PAW files As_GW, O_GW_new and Si. Its charge has a uniform background, and its forces no correction for that. Each run began with a rough one in PBEsol, from neutral atoms, whose mismatch in charge can set off a BRMIX warning there. The form and spin that it starts from were the lowest at this charge in HSE06, in a search of many sites, shapes and spins in our DFT code, on an earlier build, in which this charge is stable for some Fermi levels. That leaves out states whose carrier spreads into the host's bands. Such a search misses a lower form in about 4% of cases. r²SCAN relaxed that start, and moved the light atom (O#1) by ±0.02 Å along three axes. The other force constants began as the perfect supercell's in r²SCAN, with guessed springs for new bonds. Those that a local mode needs were then calculated, by further moves along it, until at least 95% of it lay along calculated moves. That analysis is by our own code. To compare methods, r²SCAN, the screened hybrid HSE06 and the GGAs PBEsol and RPBE were each set to relax the defect in a cell of 72 sites with one k-point, and to move one light atom there along its stiffest axis. All keep that one lattice. Each method's own would change its values. There is no dispersion term, spin–orbit coupling, temperature or zero-point expansion of the lattice.", "lab_check": "For modes of heavier atoms, r²SCAN passed a check against 45 measured lines in semiconductors, with none in an oxide. It found no mode for one. Its harmonic values of the rest were 2.0% off on average and 9% at worst, and its changes between defects in one host were 8% off, with the right sign in 269 of the 270 that were over 3%. HSE06 was about 2% off, and PBEsol and RPBE 3 to 4% too low. Over both H and heavier atoms, 45 isotope shifts were 4.6% off. Most of the measured lines were read in abstracts, reviews and tables, and no mode in a gap of the host's bands was among them.", "known_error": "Most defects' modes in such crystals differ by under 3% between this cell and a smaller one. But among those for which the smaller was given up, as here, they differed by up to 15%, and no cell larger than this one was tried. Harder PAW files at 950 eV changed 115 defects' modes by 0.5% on average and 7% at most. Moving every atom changed three defects' by at most 0.2%. A mode near a band's edge can count as local in one cell and not in another, and one can be missed if it's weakly localised, above all in a gap, or if it lies mostly on a displaced neighbour. Under 1,000 cm⁻¹ HSE06's values, which come from its forces, are now and then rough. ", "definitions": "A local mode here lies outside the perfect crystal's phonon bands (over 1% above their top, or in a gap and 2.5% clear of them), and has at least 30% of its kinetic energy on the light atoms and their neighbours. The defect's other atoms may have modes of their own, which are given apart, and only where they were calculated and lie over 2% above the bands. The point group is that of the atoms within about 3 Å of the defect, to 0.05 Å. Modes that it makes degenerate are given as one, at their mean, since the cell's shape and its k-points can split them, and can lower the point group too. Wavenumbers are harmonic unless they're called anharmonic, and are for each element's commonest isotope. Whether a mode shows in infrared absorption or Raman scattering isn't calculated. A light atom's force constants and own wavenumbers are with every other atom held, along its three principal axes, and aren't lines of a spectrum. Its quartiles are those of the wavenumbers among which its kinetic energy along that axis is shared once all atoms move. Inside the host's bands these are rough, since they rest mostly on the perfect crystal's force constants, and are no sharp lines. A small v is a vacancy.", "notes": ["A smaller cell, of 72 sites, was tried first and given up. A light atom's bond came out 1.2% off the search's."], "structure_in_r²SCAN": {"shape": "One As lies 0.34 Å from a 4-fold site of Si, with 5 O at 1.73 to 1.80 Å. One O lies between the sites, with 1 Si at 1.70 Å and 1 As at 1.79 Å. Those two atoms are 1.79 Å apart.", "point_group": "C1", "atoms_Å": {"O#1": "0.000 0.000 0.000", "Si#2": "0.044 -0.436 -1.642", "As#3": "-0.867 1.559 -0.085", "O#4": "1.150 -1.653 -1.230", "O#5": "1.652 -4.059 -0.689", "O#6": "-1.042 1.077 -1.737"}, "largest_force_left_eV/Å": 0.01}, "electrons_in_r²SCAN": {"net_spin_μB": 0, "least_gap_within_one_spin_at_the_k_point_eV": 5.36, "energies_of_other_net_spins_above_it_unrelaxed_with_72_sites_and_one_k_point_eV": {"2 μB": 5.38}}, "top_of_the_host's_phonon_bands_in_r²SCAN": "1226 cm⁻¹, from the force constants of a perfect cell of 144 sites. Those lack the long-range field of the longest longitudinal optical waves, which may lie higher, or in a gap. Without that field a gap among the optical bands can also close, and a mode in it then isn't listed.", "local_modes": "In r²SCAN none was found about O#1, whose motion is shared among the host's own modes, or only weakly localised.", "light_atoms_in_r²SCAN": [{"atom": "O#1", "neighbours_Å": {"Si#2": 1.699, "As#3": 1.786}, "angle_between_them_°": 101, "principal_axes": [{"axis": "-0.49 0.87 0.01", "force_constant_eV/Å²": 30.8, "own_wavenumber_cm⁻¹": 724, "quartiles_cm⁻¹": [710, 780, 790]}, {"axis": "-0.14 -0.07 -0.99", "force_constant_eV/Å²": 28.7, "own_wavenumber_cm⁻¹": 699, "quartiles_cm⁻¹": [560, 730, 850]}, {"axis": "0.86 0.49 -0.15", "force_constant_eV/Å²": 5.23, "own_wavenumber_cm⁻¹": 298, "quartiles_cm⁻¹": [130, 230, 400]}]}], "own_wavenumber_of_O#1_along_its_stiffest_axis": {"by_method_with_72_sites_and_one_k_point_cm⁻¹": {"r²SCAN": 715, "HSE06": 731, "PBEsol": 687, "RPBE": 682, "r²SCAN with harder PAW files at 950 eV": 700}, "methods'_range_as_%_of_their_mean": 6.9}, "bonds_by_method_with_72_sites_and_one_k_point_Å": {"O#1–Si#2": {"r²SCAN": 1.678, "HSE06": 1.675, "PBEsol": 1.692, "RPBE": 1.698, "r²SCAN with harder PAW files at 950 eV": 1.679}}, "host_crystal": {"primitive_cell_Å": ["4.9192 0.0000 0.0000", "-2.4596 4.2602 0.0000", "0.0000 0.0000 5.4160"], "supercell_matrices": {"144 sites": [[-2, 1, 0], [-2, -3, 0], [2, 1, 2]], "72 sites": [[-1, -2, -1], [1, 2, -1], [2, 0, -1]]}}, "run_times": ["r²SCAN relaxation, force constants and local modes, in VASP, in the small cell (73 atoms): 2,070 s on 16 vCPUs (Intel Xeon).", "r²SCAN relaxation, force constants and local modes, in VASP, in the main cell (145 atoms): 8,814 s on 16 vCPUs (AMD EPYC).", "r²SCAN relaxation and displacements, in VASP, in the small cell (73 atoms): 1,314 s on 16 vCPUs (AMD EPYC).", "HSE06 relaxation and displacements, in VASP, in the small cell (73 atoms): 4,687 s on 16 vCPUs (AMD EPYC).", "PBEsol relaxation and displacements, in VASP, in the small cell (73 atoms): 553 s on 16 vCPUs (AMD EPYC).", "RPBE relaxation and displacements, in VASP, in the small cell (73 atoms): 586 s on 16 vCPUs (AMD EPYC).", "r²SCAN relaxation and displacements, in VASP, in the small cell, with harder PAW files at 950 eV (73 atoms): 7,182 s on 16 vCPUs (AMD EPYC).", "r²SCAN single point at another spin, in VASP, in the small cell (73 atoms): 127 s on 16 vCPUs (Intel Xeon)."]}